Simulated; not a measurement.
{"formula": "Nb5Ga2As", "space_group": "I4/mcm", "property": "orbital make-up of the electronic states", "method": {"name": "r²SCAN, with Löwdin's projections of the states", "program": "our DFT code", "known_error": "In our tests on 61 crystals, our DFT code and VASP agreed within 0.05 eV on a centre and 1 point on a share nine times in ten, but another choice of orbitals often changes a share by 10 to 60% of itself, and typically moves a centre by 0.1 eV, or by 0.3 for an early metal's d and 0.7 for a metal's p."}, "notes": ["Our DFT code projects the states on free atoms' orbitals, made orthogonal by Löwdin's method, and our own script averages over energy, so counts and shares are approximate.", "A shell's centre is the mean energy of the middle 80% of its filled states, over all its element's atoms, and its marks are the means around their 10% and 90% points. Its count includes its share of the bonds, so a formally empty shell has one too.", "Energies are from the Fermi level, and states are counted down to −17 eV. A shell may have gaps between its marks, so its centre is a mean and needn't be a level. Weight in a distant band can pull a mark far out, and the centre too.", "Densities of states are of both spins, and are converged to about 5%, except beside narrow peaks and in dips. Those at the Fermi level are averaged over about 0.1 eV, so beside a steep edge they take in its tail.", "The rest of the states lies in shells that aren't named, such as most elements' outer s, or in no orbital, as between the atoms. Most metals' empty p shells aren't projected on, so their neighbours' counts and shares take in part of that weight."], "values": {"filled_shells": {"Nb 4d": {"electrons_per_atom": 4.3, "centre_eV": -2.19, "lower_mark_eV": -5.5, "upper_mark_eV": -0.7}, "Ga 4s": {"electrons_per_atom": 1.0, "centre_eV": -7.3, "lower_mark_eV": -9.0, "upper_mark_eV": -3.4}, "Ga 4p": {"electrons_per_atom": 2.3, "centre_eV": -3.0, "lower_mark_eV": -6.5, "upper_mark_eV": -1.1}, "As 4s": {"electrons_per_atom": 1.4, "centre_eV": -12.32, "lower_mark_eV": -12.5, "upper_mark_eV": -9.8}, "As 4p": {"electrons_per_atom": 3.5, "centre_eV": -4.58, "lower_mark_eV": -5.6, "upper_mark_eV": -2.6}}, "states_at_the_fermi_level_per_eV_per_atom": 0.25, "mean_states_per_eV_per_atom_in_ranges_from_the_fermi_level": {"−1.5 to 0 eV": 0.75, "−0.3 to 0 eV": 0.3, "0 to 0.3 eV": 0.26, "0 to 1.5 eV": 0.55}, "shares_at_the_fermi_level_percent": {"Nb 4d": 88, "Ga 4p": 5, "As 4p": 2, "the rest": 4}, "states_at_the_fermi_level_per_eV_per_atom_of_its_element": {"Nb 4d": 0.36, "Ga 4s": 0.003, "Ga 4p": 0.054, "As 4s": 0.006, "As 4p": 0.033}}, "structure": {"cell": {"a": 6.678, "c": 12.027}, "sites": [["Nb", "4c", 0, 0, 0], ["Nb", "16l", 0.1656, 0.6656, 0.1523], ["Ga", "8h", 0.3691, 0.8691, 0], ["As", "4a", 0, 0, 0.25]], "relaxed_in": "r²SCAN", "starting_structure": "a guess, made by putting other elements into another crystal's structure, and relaxing or resizing it with learned potentials"}, "ground_state": {"method": "r²SCAN", "program": "our DFT code", "energy_above_hull_meV_per_atom": 0, "magnetic_order": "none"}, "notes_on_the_results": {"notes": ["Within 1.5 eV of the Fermi level the density of states, per eV and atom and averaged over about 0.1 eV, is highest (1.37) at −1.30 eV. It stays above half of that from −2.78 to −0.83 eV, which reaches beyond those 1.5 eV. Within 1.5 eV of the Fermi level it is lowest (0.22) at +0.05 eV."]}, "run_times": {"this_property": ["Our DFT code, r²SCAN single point with density of states (16 atoms, 6×6×6 k-mesh, 11×11×11 k-mesh for the density of states): 40 s on 16 vCPUs (AMD EPYC)."]}}